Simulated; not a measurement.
{"property": "energy of slip along a plane", "host": "ScN", "host_structure": "rock-salt", "slip": "slip by 1/2[1 -1 0] on (1 1 1)", "series": ["The slip by 1/2[1 -1 0] on (1 1 1) in rock-salt crystals", "Slip in rock-salt ScN"], "definition": "It's the generalised stacking-fault energy: the excess over the perfect crystal, for each unit of area, as the crystal above a plane slips on that below. Its highest value is the unstable fault energy, and isn't a dislocation's Peierls barrier. On the straight path the atoms and the cell relax only along the normal. Its second half mirrors its first. On the free path they also relax sideways, at right angles to the vector. No atom relaxes along the vector, and the plane keeps its smallest cell, so a lower route may exist.", "method": "r²SCAN, with plane waves and PAW, in a leaning periodic cell of 16 atoms with no vacuum, and one slip plane in its 21 Å. The learned potential PET-MAD mapped 121 shifts, up to 1.1 Å to either side of the straight path. Its lowest route gave the free path's starts. The plane waves faded out smoothly about a cutoff of 510 eV, with Gaussian smearing of 0.05 eV, and energies are taken to zero width. It was relaxed on 9×9×1 k-points, and its energy is on 14×14×1. The DFT code's search for lower electronic states ran on each final structure, and included magnetic ones. HSE06, PBEsol and LDA repeated the highest points as single points on r²SCAN's structures, at 480, 480 and 480 eV. The structures were scaled by 0.993 for PBEsol and 0.985 for LDA, which brings the pure host to that functional's own volume. HSE06 took the coarser mesh, and its energies add r²SCAN's change from that to the finer one. There is no spin–orbit coupling, and no vibration or temperature. Neighbours are listed out to 2.74 Å, or to 1.22 times the nearest one's distance if that is more.", "known_errors": "The energy of slip hasn't been checked against measurements. Cells half as long again moved six curves' tops by 0.3% on average. A search on a wider grid, with about four times the points, found no lower unbroken path for any of 20 curves drawn at random.", "geometry_r2SCAN": {"vector_in_the_printed_cells_ang": [1.59, -2.754, 0.0], "its_length_ang": 3.18, "gap_between_the_atomic_planes_ang": 1.298}, "straight_path": {"highest_energy_mJ_per_m2": {"r2SCAN": 2778, "HSE06": 2854, "PBEsol": 2778, "LDA": 2946}, "agreement": "The methods agree on the sign. They span 168, or 6% of their mean size.", "its_share_of_the_vector": 0.5, "steepest_slope_r2SCAN_GPa": 27.16, "curve_r2SCAN": {"share_of_the_vector": [0.083, 0.167, 0.25, 0.333, 0.417, 0.5], "energy_mJ_per_m2": [262, 885, 1596, 2214, 2631, 2778], "restoring_stress_GPa": [18.5, 26.59, 25.9, 20.05, 10.94, 0.0], "expansion_along_the_normal_ang": [0.03, 0.11, 0.19, 0.26, 0.3, 0.32], "gap_on_the_mesh_eV": [0.51, 0.48, 0.44, 0.4, 0.35, 0.3], "shortest_distance_across_the_plane_ang": ["Sc–N 2.10", "Sc–N 2.02", "Sc–N 1.98", "Sc–N 1.97", "Sc–N 1.96", "Sc–N 1.96"]}, "at_the_highest_point_r2SCAN": {"on_the_coarser_mesh_mJ_per_m2": 2775, "nearest_inequivalent_atoms": [{"element": "Sc", "height_ang": -3.46, "neighbours_ang": "3 N at 2.209, 3 N at 2.293", "bader_charge_e": 1.88}, {"element": "N", "height_ang": -2.08, "neighbours_ang": "3 Sc at 2.204, 3 Sc at 2.293", "bader_charge_e": -1.9}, {"element": "Sc", "height_ang": -0.86, "neighbours_ang": "1 N at 1.958, 3 N at 2.204", "bader_charge_e": 1.79}, {"element": "N", "height_ang": 0.86, "neighbours_ang": "1 Sc at 1.958, 3 Sc at 2.184", "bader_charge_e": -1.79}, {"element": "Sc", "height_ang": 2.05, "neighbours_ang": "3 N at 2.184, 3 N at 2.292", "bader_charge_e": 1.9}, {"element": "N", "height_ang": 3.42, "neighbours_ang": "3 Sc at 2.210, 3 Sc at 2.292", "bader_charge_e": -1.87}], "cell_ang": [[3.18, 0.0, 0.0], [1.59, 2.754, 0.0], [0.795, 0.459, 21.091]], "atoms_ang": ["N 3.180 1.836 0.801", "Sc 1.590 0.918 2.032", "N 4.771 2.754 3.399", "Sc 3.180 1.836 4.629", "N 1.590 0.918 5.997", "Sc 4.771 2.754 7.226", "N 3.180 1.836 8.598", "Sc 1.590 0.918 9.817", "N 2.385 1.377 11.545", "Sc 0.795 0.459 12.727", "N 3.976 2.295 14.099", "Sc 2.385 1.377 15.329", "N 0.795 0.459 16.696", "Sc 3.976 2.295 17.927", "N 2.385 1.377 19.294", "Sc 0.795 0.459 20.525"]}}, "free_path": "It leapt 2.2 Å sideways between two points, past a ridge that wasn't calculated, so it gives no barrier.", "perfect_crystal_r2SCAN": {"space_group": "Fm-3m (225)", "unstrained_cell_to_which_the_indices_refer": {"a_ang": 4.498, "b_ang": 4.498, "c_ang": 4.498, "alpha": 90.0, "beta": 90.0, "gamma": 90.0}, "bulk_modulus_at_fixed_shape_and_sites_GPa": 213, "unstrained_gap_eV": 0.33, "atoms": [{"element": "N", "neighbours_ang": "6 Sc at 2.249", "bader_charge_e": -1.88}, {"element": "Sc", "neighbours_ang": "6 N at 2.249", "bader_charge_e": 1.88}]}, "run_times": ["r²SCAN relaxation of the perfect crystal, in the DFT code (2 atoms): 12 s on 8 vCPUs (AMD EPYC).", "a search of paths of slip on the learned potential PET-MAD (10 atoms): 27 s on 16 vCPUs (Intel Xeon).", "r²SCAN single points of the perfect crystal, in the DFT code (16 atoms): 217 s on 8 vCPUs (Intel Xeon).", "r²SCAN relaxations and single points along a slip, in the DFT code, 3 runs (16 atoms): 102 to 1,129 s each on 16 vCPUs (Intel Xeon).", "HSE06 single points on r²SCAN's structures, in the DFT code (16 atoms): 404 s on 16 vCPUs (Intel Xeon 6975P-C).", "PBEsol search for the perfect crystal's volume, in the DFT code (2 atoms): 7 s on 8 vCPUs (AMD EPYC 9755).", "PBEsol single points on r²SCAN's structures, in the DFT code (16 atoms): 153 s on 16 vCPUs (AMD EPYC 9755).", "LDA search for the perfect crystal's volume, in the DFT code (2 atoms): 6 s on 8 vCPUs (AMD EPYC 9755).", "LDA single points on r²SCAN's structures, in the DFT code (16 atoms): 120 s on 16 vCPUs (Intel Xeon 6975P-C)."]}